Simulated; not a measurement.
{"property": "nucleation of a metal on a surface: a small cluster, flat against heaped", "metal": "Zn", "atoms": 3, "substrate": "Mo(110), with half a layer of O in threefold hollows (2×1)", "series": ["Zn clusters on Mo(110), with half a layer of O in threefold hollows (2×1), by the number of atoms", "Clusters of 3 atoms on Mo(110), with half a layer of O in threefold hollows (2×1), by the metal", "Clusters of 3 Zn atoms, by the substrate"], "slab": "The slab was cut from the bulk crystal, with 4 atomic layers. The lowest 2 are held at the bulk's places. Its cell has 72 atoms. The pattern of O is borrowed from W(110).", "method": "Plane-wave PAW DFT, with a dipole correction, a 3×3 k-mesh and 0.15 eV of Gaussian smearing, from which the energies are extrapolated to none. r²SCAN+rVV10 (cutoff 570 eV) chose the structures. RPBE (510 eV) and PBEsol (510 eV) relaxed those again wherever they give a value, with no wider search. All are on r²SCAN+rVV10's lattice. In the DFT code each final energy had a search for lower electronic states with collinear spins, which doesn't try every magnetic order. There is no spin–orbit, zero-point or thermal term, and no vibrations were calculated. The free atom is in each method's lowest state, which needn't be the real atom's.", "search": "The learned potentials PET-MAD-S v1.6.0 and PET-OMat-S v1.0.0 (with D3) and a third one relaxed 370 random, grown and altered starts, and any that split or came within 4.3 Å of its periodic image was dropped. r²SCAN+rVV10 at 450 eV on a 2×2 k-mesh shifted off Γ began to relax 21 of their low structures, and went on with 7, of which 1 had the full settings. A potential also chose some of the relaxations' steps, but every structure here ends on DFT's own forces (at most 0.06 eV/Å, or 0.08 in the other relaxed methods).", "definitions": "A cluster is heaped if an atom sits on top of others, or stands over 1.2 Å above one and clearly further from the slab, so an upright one counts. Any other is called flat, and can be tilted, puckered or even three-dimensional. Either may be a saddle. One under which a bond of the slab has parted counts apart, as reacted. Reactions, alloying and defects weren't searched for. But for their difference, the energies are of the lower of flat and heaped, and a positive binding is a gain.", "known_errors": "This method missed our own marks against measurements. In r²SCAN+rVV10, dimers' binding on metals had a median error of 47% (0.09 eV; always guessing the measured median gives 34%), too strong in 6 of 14, with the right sign in 10 of 11 changes over 0.1 eV. Lone atoms' binding, nearly all on metals, had a median error of 26% (0.53 eV; always guessing the measured median gives 15%), too strong in 21 of 26, with the right sign in 48 of 62 changes over 0.1 eV. Whether the flat cluster of six is the lower gave the observed wetting in 50 of 59 pairs, and wrongly said 'wets' in 9 and 'does not wet' in 0, while guessing that metals alone are wetted gets 50. No nitride, silica or passivated face was among these. A search of twice the effort from another seed, on 25 random pairs of this sort, ended over 0.1 eV lower for 8 of 129 structures and as much higher for 1 (by at most 1.2 eV, or 11% of that one's binding against free atoms). It found 6 forms that the first hadn't, and missed 3. With a denser mesh (and a metal one layer thicker) or a wider sheet, the binding per atom of 12 clusters of four against free atoms moved by at most 0.09 eV (2%). Heaped less flat moved by at most 0.11 eV (10% of its mean size), but for one case whose new search missed the lowest heap, by 2.0 eV.", "energies_eV": {"binding per atom, against lone adatoms": {"r²SCAN+rVV10": 0.28, "RPBE": 0.17, "PBEsol": 0.24}, "binding of the last atom, against a lone adatom": {"r²SCAN+rVV10": 0.43, "RPBE": 0.29, "PBEsol": 0.37}, "energy per atom over the bulk metal": {"r²SCAN+rVV10": 0.32, "RPBE": 0.22, "PBEsol": 0.3}, "binding per atom, against free atoms": {"r²SCAN+rVV10": 1.36, "RPBE": 0.52, "PBEsol": 1.28}}, "agreement_on_the_sign": {"binding per atom, against lone adatoms": "all 3 methods agree"}, "forms_not_found": {"heaped": "Of the heaped structures that r²SCAN+rVV10 followed, 7 became flat."}, "structures_in_r²SCAN+rVV10": {"surface_cell_ang": [[10.89, 0.0], [-3.63, 10.27]], "flat": {"shape": "a line", "raised_atoms": 0, "distances_between_neighbours_ang": [2.56, 2.59], "each_atom's_nearest_in_the_slab_ang": ["O 2.53, Mo 2.67, Mo 2.73", "Mo 2.68, Mo 2.75, Mo 2.78, O 2.86, O 3.05", "Mo 2.71, O 2.76, Mo 2.83, Mo 2.91"], "heights_over_the_clean_slab's_highest_atom_but_H_ang": [1.04, 0.99, 1.07], "largest_move_of_a_slab_atom_but_H_ang": 0.11, "bader_charge_e": 0.37, "atoms'_Hirshfeld_moments_muB": [0.0, 0.0, 0.0], "moment_of_the_cell_muB": 0.0, "work_function_eV": 4.61, "binding_within_the_cluster_lifted_off_and_frozen_eV": 0.09, "binding_of_that_frozen_cluster_to_the_slab_eV": 4.0, "distance_to_its_periodic_image_ang": 5.8, "atoms_from_its_middle_ang": ["Zn 0.71 -2.47 0.00", "Zn -0.74 2.47 -0.04", "Zn 0.03 0.00 0.04"], "nearest_slab_atoms_ang": ["O -1.55 -2.96 -1.00", "Mo 1.54 -1.15 -2.16", "Mo -0.28 4.01 -2.20", "Mo 0.63 1.43 -2.18", "Mo -0.16 -3.89 -2.15", "O -2.49 -0.40 -1.02", "Mo -2.00 1.24 -2.19", "Mo -1.10 -1.31 -2.20", "O -3.41 2.17 -1.00", "Mo 2.44 -3.73 -2.12", "O 2.15 2.24 -1.01", "O 1.22 4.81 -1.01", "O 3.04 -0.33 -1.00", "Mo -2.84 3.83 -2.10", "O 3.91 -2.90 -1.00"]}}, "lone_adatom": {"binding_against_the_free_atom_eV": {"r²SCAN+rVV10": 1.09, "RPBE": 0.35, "PBEsol": 1.04}, "in_r²SCAN+rVV10": {"each_atom's_nearest_in_the_slab_ang": ["Mo 2.63, O 2.65, Mo 2.74, Mo 2.93"], "heights_over_the_clean_slab's_highest_atom_but_H_ang": [1.0], "largest_move_of_a_slab_atom_but_H_ang": 0.07, "bader_charge_e": 0.16, "atoms'_Hirshfeld_moments_muB": [0.0], "moment_of_the_cell_muB": 0.0, "work_function_eV": 4.83}}, "free_atom's_unpaired_electrons": {"r²SCAN+rVV10": 0.0, "RPBE": 0.0, "PBEsol": 0.0}, "bulk_metal_cohesive_energy_eV": {"r²SCAN+rVV10": 1.69, "RPBE": 0.74, "PBEsol": 1.58}, "clean_slab_in_r²SCAN+rVV10": {"work_function_eV": 5.16}, "other_runs": "Those of the lone adatom, the clean slab and the other references are in this pair's record of two atoms, and each smaller cluster's in its own.", "run_times": ["relaxations with a learned potential, and not DFT, 3 runs (75 atoms): 1 to 12 s each on one shared H100.", "search for a cluster's structures on the learned potential PET-MAD-S v1.6.0 (75 atoms): 227 s on 8 vCPUs (Intel Xeon).", "search for a cluster's structures on the learned potential PET-OMat-S v1.0.0 (75 atoms): 654 s on 8 vCPUs (AMD EPYC).", "r²SCAN+rVV10 points of a first look at a cluster, in the DFT code, 9 runs (75 atoms): 10 to 14 s each on one H100.", "r²SCAN+rVV10 points of a first look at a cluster (first steps chosen on PET-OMat-S v1.0.0, corrected to them), in the DFT code, 10 runs (75 atoms): 16 to 37 s each on one H100.", "r²SCAN+rVV10 points of a first look at a cluster (first steps chosen on PET-MAD-S v1.6.0, corrected to them), in the DFT code, 2 runs (75 atoms): 19 to 24 s each on one H100.", "r²SCAN+rVV10 points that relax a cluster (first steps chosen on PET-MAD-S v1.6.0, corrected to them), in the DFT code (75 atoms): 15 s on one H100.", "r²SCAN+rVV10 points that relax a cluster (first steps chosen on PET-OMat-S v1.0.0, corrected to them), in the DFT code, 5 runs (75 atoms): 32 to 67 s each on one H100.", "r²SCAN+rVV10 points that relax a cluster, in the DFT code (75 atoms): 41 s on one H100.", "r²SCAN+rVV10 points that relax a cluster, with the search for lower states (first steps chosen on PET-MAD-S v1.6.0, corrected to them), in the DFT code (75 atoms): 60 s on one H100.", "RPBE points that relax a cluster, with the search for lower states (first steps chosen on PET-MAD-S v1.6.0, corrected to them), in the DFT code (75 atoms): 39 s on one H100.", "PBEsol points that relax a cluster, with the search for lower states (first steps chosen on PET-MAD-S v1.6.0, corrected to them), in the DFT code (75 atoms): 34 s on one H100.", "r²SCAN+rVV10 single points of a cluster lifted off its slab, with the search for lower states, in the DFT code (3 atoms): 10 s on one H100."]}